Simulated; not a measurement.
{"formula": "Cs4PdAs2S8", "space_group": "P-1", "property": "effective masses", "method": {"name": "r²SCAN+rVV10 without spin–orbit coupling or phonons, as the bare bands' conductivity masses, averaged over each edge's carriers at 300 K", "program": "The DFT code and BoltzTraP2 26.3.1"}, "notes": ["A carrier's mass is the harmonic mean over directions.", "The distance to the next band is the least at one k-point, among the states within 0.1 eV of the edge.", "Values are capped at 50 mₑ. A heavier mass is only rough, and the interpolation's noise can make it far too light.", "Coordinates of k are in the reciprocal axes of the conventional cell.", "The remaining notes are on the crystal's structure and ground state.", "The gap in r²SCAN+rVV10 is typically 20 to 30% too narrow, by our tests."], "caution": "Some of these results are doubtful; see the notes after them.", "values": {"electron_mass_mₑ": 4.5, "electron_masses_by_direction_mₑ": {"at 2° from [10−1]": 1.7, "at 18° from [101]": 27, "at 4° from b": "over 50"}, "electron_density_of_states_mass_mₑ": 8.9, "effective_density_of_conduction_states_at_300_K_per_cm3": 6.6e+20, "conduction_bottom_at": "zone-boundary point k = (0.5, 0, 0)", "distance_to_the_next_conduction_band_eV": 0.13, "hole_mass_mₑ": 5.2, "hole_masses_by_direction_mₑ": {"at 11° from b": 2.8, "at 8° from c": 7.5, "at 13° from the normal to the bc plane": 10}, "hole_density_of_states_mass_mₑ": 5.0, "effective_density_of_valence_states_at_300_K_per_cm3": 2.8e+20, "valence_top_at": "Γ", "distance_to_the_next_valence_band_eV": 0.0}, "structure": {"cell": {"a": 7.005, "b": 7.275, "c": 9.57, "alpha": 88.55, "beta": 73.09, "gamma": 83.02}, "sites": [["Cs", "2i", 0.3048, 0.3044, 0.1201], ["Cs", "2i", 0.2932, 0.7586, 0.4796], ["Pd", "1a", 0, 0, 0], ["As", "2i", 0.1523, 0.2629, 0.7293], ["S", "2i", 0.152, 0.8087, 0.1488], ["S", "2i", 0.2111, 0.2542, 0.4976], ["S", "2i", 0.2217, 0.5133, 0.8026], ["S", "2i", 0.3019, 1.0163, 0.8144]], "relaxed_in": "r²SCAN+rVV10", "starting_structure": "a guess, made by putting other elements into another crystal's structure, and relaxing or resizing it with learned potentials"}, "ground_state": {"method": "r²SCAN+rVV10", "program": "dft", "energy_above_hull_meV_per_atom": 0, "magnetic_order": "none"}, "notes_on_the_results": {"notes": ["Electrons, whose edge lies at the zone-boundary point k = (0.5, 0, 0): 1.66 mₑ at 2° from [10−1], 26.7 at 18° from [101] and 54 at 4° from b, with a harmonic mean of 4.55. Their density-of-states mass, with all bands and valleys, is 8.89 mₑ. At the edge's own wavevector, the next band lies 0.47 eV higher. Among the states within 0.1 eV of the edge, that vertical distance falls to about 0.13 eV."], "on_the_method": {"known_error": "We have no test on bands as narrow as its electrons' and holes', whose masses depend strongly on the functional, and whose real carriers often hop as small polarons."}}, "run_times": {"this_property": ["r²SCAN+rVV10 single point with band energies, 5 runs (15 atoms, 24 k-points): from 12 s (bands at 62 k-points) to 30 s (bands at 320 k-points) on 16 vCPUs, summing to 1.9 min.", "BoltzTraP2, band interpolation and Boltzmann transport (15 atoms, 6 bands, 451 irreducible k-points): 4 s on 4 vCPUs (Intel Xeon).", "Together these used 31 vCPU-minutes."]}}